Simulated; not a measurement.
{"material": "P-6m2 TaN(10-10) on Fdd2 PtF₄(100)", "family": "metals on semiconductors and insulators", "design": {"substrate": "PtF4", "film": "TaN P-6m2", "fit": 1}, "method": "One abrupt interface between two stoichiometric slabs in vacuum, at 0 K, with the film strained to the substrate. Indices are on the axes of each space group's standard setting. Each crystal was relaxed beforehand in r²SCAN+rVV10 in VASP. The learned potential PET-MAD ranked its faces and endings, and with D3 chose the arrangement, and but for magnetic metals and some other magnets set the film's thinning and inner displacements and each slab's far face, which DFT holds as they are. r²SCAN+rVV10 in our DFT code (PAW, 480 eV, dipole correction) relaxed up to 6 Å on each side of the interface, and the same atoms of each slab alone, for up to three pairs of endings. The values are those of the pair with the highest work of separation less the cost of its two cuts, which is the potential's less what the bare slabs gain in DFT. Band edges are those of the unstrained bulk crystals in HSE06, plus any spin–orbit shift from r²SCAN in VASP, lined up by the atoms' potentials in each slab's middle, and followed to the interface along any field there.", "check_against_measurements": {"summary": "The barriers were compared with published measurements on 249 pairs, whatever face was measured and with a pair's two barriers related by its measured gap, and were 0.45 eV off for electrons and 0.53 for holes (root mean square), with the largest misses on wide gaps. Their differences between two substrates under one metal beat predicting none, though for electrons only narrowly without the gaps of over 5 eV, but those between two metals on one substrate didn't: they were 0.44 eV off against 0.38, though 70% of those measured at 0.2 eV or more had the right sign. The works were compared with those of 62 pairs, mostly from liquid drops on ceramics or glass and then raised by 28% (the median by which the solid metals' calculated surface energies exceed their liquids' measured surface tensions), and were 0.76 J/m² too high on average, most of all on nitrides, SiC and diamond, and their differences were worse than predicting none (1.04 against 0.54 J/m²). The dipole is unchecked. Where two metals' barriers were calculated to differ by 0.65 eV or more, the measured difference was typically a third of that, so a ranking of metals is the calculation's, and may not hold in real contacts. The 25 electron barriers that were calculated at 0.6 eV or less, with 1.5 eV or more for holes, were 0.5 eV too low on average. About a fifth of the library was added after this comparison: most of its magnets, ordered alloys and semimetals, every crystal of over 24 atoms, and those with Pr, Nd or a noble gas. Eleven electron barriers with those metals, seven of them Cr's, were then 0.77 eV off, or 0.43 without Cr on BN, which was 2.2 eV too low. Three more were stopped unfinished.", "properties": {"electron barrier": {"bar": "missed, with an error in a change of substrate of 0.63 eV, against a bar of 0.40 and 1.31 for predicting no change", "least_change_taken_as_resolved": "0.65 eV"}, "hole barrier": {"bar": "missed, with an error in a change of substrate of 0.80 eV, against a bar of 0.40 and 1.71 for predicting no change", "least_change_taken_as_resolved": "0.8 eV"}}, "failed": {"a barrier's change between two metals on one substrate": "an error of 0.44 eV, against a bar of 0.40 and 0.38 for predicting no change", "work of separation": "an error in a change of 1.04 J/m², against a bar of 0.45 and 0.54 for predicting no change"}}, "known_limit": "Against measurements of liquid metals on crystals with a gap, this method's works of separation did worse than predicting no change. They are those of ideal, clean faces, and can be many times the measured ones, above all on diamond, SiC and nitrides.", "warnings": ["Nothing tests how far the two crystals would react in time, or whether this interface could be grown. Other faces, endings or oxygen contents can give very different values."], "caution": "Some of these results are doubtful; see the notes after them.", "substrate": {"formula": "PtF4", "space_group": "Fdd2", "lattice_lengths_A": [9.236, 9.595, 5.534], "face": "(100)", "cells_in_the_ending": 1, "outer_planes_before_relaxing": "F₂, Pt at 1.2 Å, F₄ at 2.3 Å (the cut goes through a plane of F₄, and leaves it partly filled, with F₂)", "on_the_relaxed_bare_face": "each element's outermost atom lies at a depth of 0.0 Å for F and 1.4 Å for Pt", "hse06_gap_eV": 3.3, "r2scan_rvv10_gap_without_spin_orbit_coupling_eV": 1.82, "spin_orbit_coupling_included": true, "bare_ionisation_energy_eV": 11.73, "bare_electron_affinity_eV": 8.43}, "film": {"formula": "TaN", "space_group": "P-6m2", "lattice_lengths_A": [2.931, 2.931, 2.881], "face": "(10-10)", "cells_in_the_ending": 1, "outer_planes_before_relaxing": "N, Ta at 0.8 Å, N at 2.5 Å", "on_the_relaxed_bare_face": "each element's outermost atom lies at a depth of 0.0 Å for N and 0.6 Å for Ta", "note": "The lattice lengths are the unstrained crystal's, and the bare levels the strained film's.", "bare_work_function_eV": 5.54}, "fit": "10 cells of TaN(10-10) on 3 of PtF₄(100), with [0001] along [011], in 79.6 Å² and 220 atoms; the film is strained by −1.8% and −3.9% in the plane and +1.3% along its normal", "values": {"electron_barrier_eV": 1.08, "hole_barrier_eV": 2.22, "work_of_separation_J_per_m2": 1.22, "shortest_distance_across_A": 2.13, "interface_dipole_eV": -3.98}, "standard_errors": {}, "definitions": {"electron_barrier_eV": "The substrate's conduction edge less the Fermi level.", "hole_barrier_eV": "The Fermi level less the substrate's valence edge.", "work_of_separation_J_per_m2": "The energy to part the interface into two relaxed slabs, with the film still strained.", "shortest_distance_across_A": "The shortest distance between an atom of the substrate and one of the film.", "interface_dipole_eV": "How far joining raises the film's levels against the substrate's, from where a common vacuum level puts them."}, "search": ["the learned potential PET-MAD, with D3's dispersion, relaxed 32 placings, and has a work of separation of 1.19 J/m² for this one", "PtF₄ ends, before relaxing and in one cell of its face, in F₂, Pt at 1.2 Å, F₄ at 2.3 Å (the cut goes through a plane of F₄, and leaves it partly filled, with F₂)", "TaN ends, before relaxing and in one cell of its face, in N, Ta at 0.8 Å, N at 2.5 Å"], "other_endings": [], "bonding": "shortest distance across 2.13 Å (N–Pt, the film's atom first); contacts within 1.17 times their covalent radii and 0.7 Å of both atoms' shortest: N–Pt 3.8 per nm² at 2.13–2.41 Å, Ta–F 7.5 per nm² at 2.15–2.18 Å", "structure": {"cell_A": [[-2.767, 4.798, 0.0], [-13.834, -4.798, 0.0], [0.0, 0.0, 44.8]], "symbols": "F F Pt F F F F Pt F F F F Pt F F F F Pt F F F F Pt F F F F Pt F F F F Pt F F F F Pt F F F F Pt F F F F Pt F F F F Pt F F F F Pt F F F F Pt F F F F Pt F F F F Pt F F F F Pt F F F F Pt F F F F Pt F F F F Pt F F F F Pt F F F F Pt F F F F Pt F F F F Pt F F F F Pt F F Ta N Ta N Ta N Ta N Ta N Ta N Ta N Ta N Ta N Ta N Ta N Ta N Ta N Ta N Ta N Ta N Ta N Ta N Ta N Ta N Ta N Ta N Ta N Ta N Ta N Ta N Ta N Ta N Ta N Ta N Ta N Ta N Ta N Ta N Ta N Ta N Ta N Ta N Ta N Ta N Ta N Ta N Ta N Ta N Ta N Ta N Ta N Ta N Ta N Ta N", "substrate_atoms": 120, "positions_from_the_learned_potential_A": [[-7.93, 0.11, 7.0], [-6.62, -2.27, 7.28], [-7.12, -0.84, 8.37], [-11.03, 0.1, 8.07], [-7.75, 0.69, 9.54], [-6.21, -1.85, 9.84], [-6.18, 3.02, 8.76], [-7.13, 2.36, 10.4], [-5.52, 1.65, 11.06], [-8.29, 1.69, 11.92], [-4.12, -0.73, 11.46], [-4.21, 4.08, 11.83], [-8.33, 0.0, 12.92], [-7.05, 0.8, 14.06], [-9.8, 0.81, 14.06], [-5.65, 3.21, 14.09], [-5.67, -1.6, 14.09], [-4.18, 2.4, 15.23], [-8.44, 1.6, 16.37], [-5.65, 1.59, 16.37], [-4.27, 3.98, 16.4], [-4.29, -0.8, 16.4], [-5.56, 0.0, 17.54], [-9.82, 0.8, 18.68], [-7.04, 0.81, 18.68], [-5.65, -1.59, 18.71], [-5.67, 3.2, 18.71], [-6.95, 2.4, 19.85], [-5.64, 1.63, 20.96], [-8.43, 1.45, 20.95], [-4.26, -0.75, 20.89], [-4.25, 4.04, 20.9], [-8.23, 0.02, 22.32], [-6.83, 0.89, 23.23], [-9.29, 1.04, 23.93], [-5.7, 3.19, 23.19], [-5.58, -1.64, 22.77], [-4.31, 2.31, 24.28], [-7.03, 2.42, 25.23], [-4.35, 3.97, 25.29], [-2.39, 0.11, 7.0], [-3.86, 2.53, 7.28], [-4.35, 3.96, 8.37], [-5.49, 0.1, 8.07], [-2.22, 0.69, 9.54], [-3.44, 2.95, 9.84], [-14.48, -1.78, 8.76], [-1.59, 2.36, 10.4], [-13.82, -3.15, 11.06], [-2.76, 1.69, 11.92], [-15.19, -0.73, 11.46], [-12.51, -0.71, 11.83], [-2.8, 0.0, 12.92], [-1.52, 0.8, 14.06], [-4.27, 0.81, 14.06], [-13.95, -1.59, 14.09], [-2.9, 3.2, 14.09], [-12.48, -2.4, 15.23], [-2.9, 1.6, 16.37], [-13.95, -3.21, 16.37], [-12.57, -0.81, 16.4], [-15.36, -0.8, 16.4], [-0.03, 0.0, 17.54], [-4.29, 0.8, 18.68], [-1.5, 0.81, 18.68], [-2.89, 3.21, 18.71], [-13.97, -1.6, 18.71], [-1.41, 2.4, 19.85], [-13.96, -3.18, 20.98], [-2.91, 1.58, 20.92], [-15.35, -0.88, 21.13], [-12.72, -0.77, 20.94], [-2.78, -0.01, 22.03], [-1.48, 0.76, 23.16], [-4.29, 0.68, 23.2], [-13.8, -1.48, 23.67], [-3.01, 3.06, 23.09], [-12.12, -2.19, 24.52], [-2.91, 1.44, 25.29], [-11.83, -0.42, 25.27], [-13.46, 0.11, 7.0], [-12.16, -2.27, 7.28], [-12.65, -0.84, 8.37], [-13.79, -4.7, 8.07], [-13.28, 0.69, 9.54], [-11.74, -1.85, 9.84], [-8.95, -1.78, 8.76], [-9.89, -2.44, 10.4], [-11.05, 1.65, 11.06], [-11.06, -3.11, 11.92], [-9.65, -0.73, 11.46], [-6.98, -0.71, 11.83], [-13.86, 0.0, 12.92], [-12.59, 0.8, 14.06], [-12.57, -3.98, 14.06], [-8.42, -1.59, 14.09], [-11.2, -1.6, 14.09], [-6.95, -2.4, 15.23], [-11.2, -3.2, 16.37], [-11.19, 1.59, 16.37], [-7.04, -0.81, 16.4], [-9.82, -0.8, 16.4], [-11.1, 0.0, 17.54], [-12.59, -4.0, 18.68], [-12.57, 0.81, 18.68], [-11.19, -1.59, 18.71], [-8.44, -1.6, 18.71], [-9.71, -2.4, 19.85], [-11.19, 1.58, 20.93], [-11.21, -3.33, 20.92], [-9.73, -0.88, 21.17], [-7.16, -0.8, 21.0], [-13.85, -0.0, 22.22], [-12.47, 0.86, 23.15], [-12.37, -3.99, 23.71], [-7.91, -1.36, 23.87], [-11.35, -1.73, 22.86], [-6.08, -1.91, 24.58], [-10.44, -2.83, 25.27], [-5.58, -0.1, 25.22], [-9.42, 0.96, 37.8], [-9.97, -0.96, 36.92], [-10.66, 0.24, 35.23], [-11.22, -1.68, 34.37], [-9.42, 0.96, 32.67], [-9.97, -0.96, 31.8], [-10.67, 0.24, 30.1], [-11.22, -1.68, 29.21], [-11.91, -0.46, 27.4], [-9.94, -0.94, 26.93], [-6.93, 2.4, 37.8], [-7.48, 0.48, 36.92], [-8.17, 1.68, 35.23], [-8.73, -0.24, 34.37], [-6.93, 2.4, 32.67], [-7.48, 0.48, 31.8], [-8.17, 1.68, 30.09], [-8.73, -0.24, 29.28], [-9.43, 0.93, 27.52], [-7.53, 0.45, 26.9], [-4.44, 3.84, 37.8], [-4.99, 1.92, 36.92], [-5.68, 3.12, 35.23], [-6.24, 1.2, 34.37], [-4.44, 3.84, 32.67], [-4.99, 1.92, 31.8], [-5.69, 3.12, 30.08], [-6.23, 1.2, 29.21], [-6.93, 2.4, 27.4], [-4.99, 1.92, 26.77], [-13.01, -4.31, 37.8], [-2.5, 3.36, 36.92], [-3.19, 4.56, 35.23], [-3.75, 2.64, 34.37], [-13.02, -4.32, 32.67], [-2.5, 3.36, 31.8], [-3.2, 4.56, 30.1], [-3.75, 2.64, 29.22], [-4.43, 3.86, 27.42], [-2.45, 3.39, 26.92], [-8.03, -1.44, 37.8], [-11.35, 1.44, 36.92], [-9.28, -2.16, 35.23], [-12.6, 0.72, 34.37], [-8.04, -1.44, 32.67], [-11.35, 1.44, 31.8], [-9.29, -2.16, 30.1], [-12.6, 0.72, 29.24], [-10.51, -2.88, 27.41], [-11.33, 1.46, 26.9], [-5.54, 0.0, 37.8], [-6.1, -1.92, 36.92], [-6.79, -0.72, 35.23], [-10.11, 2.16, 34.37], [-5.55, 0.0, 32.67], [-6.1, -1.92, 31.8], [-6.78, -0.71, 30.09], [-10.11, 2.16, 29.26], [-8.07, -1.43, 27.52], [-6.19, -1.97, 26.74], [-3.05, 1.44, 37.8], [-3.61, -0.48, 36.92], [-4.3, 0.72, 35.23], [-4.86, -1.2, 34.37], [-3.06, 1.44, 32.67], [-3.61, -0.48, 31.8], [-4.3, 0.72, 30.08], [-4.86, -1.2, 29.21], [-5.55, 0.0, 27.39], [-3.61, -0.48, 26.94], [-14.4, -1.92, 37.8], [-1.12, 0.96, 36.92], [-1.81, 2.16, 35.23], [-2.37, 0.24, 34.37], [-14.4, -1.92, 32.67], [-1.12, 0.96, 31.8], [-1.81, 2.16, 30.1], [-2.36, 0.24, 29.25], [-3.04, 1.44, 27.42], [-1.08, 0.99, 26.92], [-11.91, -0.48, 37.8], [-12.46, -2.4, 36.92], [-13.15, -1.2, 35.23], [-13.71, -3.12, 34.37], [-11.91, -0.48, 32.67], [-12.46, -2.4, 31.8], [-13.15, -1.19, 30.1], [-13.7, -3.11, 29.25], [-14.41, -1.91, 27.51], [-12.53, -2.43, 26.68], [-10.52, -2.88, 37.8], [-13.84, 0.0, 36.92], [-11.77, -3.6, 35.23], [-15.09, -0.72, 34.37], [-10.53, -2.88, 32.67], [-13.84, 0.0, 31.8], [-11.76, -3.59, 30.1], [-15.09, -0.72, 29.28], [-13.02, -4.33, 27.51], [-13.88, -0.01, 26.9]], "relaxed_positions_A": [[-7.93, 0.11, 7.0], [-6.62, -2.27, 7.28], [-7.12, -0.84, 8.37], [-11.03, 0.1, 8.07], [-7.75, 0.69, 9.54], [-6.21, -1.85, 9.84], [-6.18, 3.02, 8.76], [-7.13, 2.36, 10.4], [-5.52, 1.65, 11.06], [-8.29, 1.69, 11.92], [-4.12, -0.73, 11.46], [-4.21, 4.08, 11.83], [-8.33, 0.0, 12.92], [-7.05, 0.8, 14.06], [-9.8, 0.81, 14.06], [-5.65, 3.21, 14.09], [-5.67, -1.6, 14.09], [-4.18, 2.4, 15.23], [-8.44, 1.6, 16.37], [-5.65, 1.59, 16.37], [-4.27, 3.98, 16.4], [-4.29, -0.8, 16.4], [-5.56, 0.0, 17.54], [-9.82, 0.8, 18.68], [-7.04, 0.81, 18.68], [-5.65, -1.59, 18.71], [-5.67, 3.2, 18.71], [-6.95, 2.4, 19.85], [-5.64, 1.62, 20.95], [-8.43, 1.44, 20.91], [-4.24, -0.77, 20.91], [-4.29, 4.06, 20.89], [-8.22, 0.02, 22.28], [-6.83, 0.88, 23.18], [-9.3, 1.02, 23.83], [-5.7, 3.21, 23.25], [-5.61, -1.65, 22.71], [-4.27, 2.34, 24.34], [-7.05, 2.41, 25.14], [-4.26, 4.05, 25.22], [-2.39, 0.11, 7.0], [-3.86, 2.53, 7.28], [-4.35, 3.96, 8.37], [-5.49, 0.1, 8.07], [-2.22, 0.69, 9.54], [-3.44, 2.95, 9.84], [-14.48, -1.78, 8.76], [-1.59, 2.36, 10.4], [-13.82, -3.15, 11.06], [-2.76, 1.69, 11.92], [-15.19, -0.73, 11.46], [-12.51, -0.71, 11.83], [-2.8, 0.0, 12.92], [-1.52, 0.8, 14.06], [-4.27, 0.81, 14.06], [-13.95, -1.59, 14.09], [-2.9, 3.2, 14.09], [-12.48, -2.4, 15.23], [-2.9, 1.6, 16.37], [-13.95, -3.21, 16.37], [-12.57, -0.81, 16.4], [-15.36, -0.8, 16.4], [-0.03, 0.0, 17.54], [-4.29, 0.8, 18.68], [-1.5, 0.81, 18.68], [-2.89, 3.21, 18.71], [-13.97, -1.6, 18.71], [-1.41, 2.4, 19.85], [-13.96, -3.19, 20.96], [-2.89, 1.56, 20.91], [-15.34, -0.88, 21.12], [-12.71, -0.78, 20.92], [-2.78, -0.01, 22.07], [-1.45, 0.8, 23.12], [-4.26, 0.68, 23.26], [-13.8, -1.47, 23.59], [-3.13, 3.01, 22.97], [-12.1, -2.17, 24.48], [-2.79, 1.5, 25.22], [-11.79, -0.4, 25.18], [-13.46, 0.11, 7.0], [-12.16, -2.27, 7.28], [-12.65, -0.84, 8.37], [-13.79, -4.7, 8.07], [-13.28, 0.69, 9.54], [-11.74, -1.85, 9.84], [-8.95, -1.78, 8.76], [-9.89, -2.44, 10.4], [-11.05, 1.65, 11.06], [-11.06, -3.11, 11.92], [-9.65, -0.73, 11.46], [-6.98, -0.71, 11.83], [-13.86, 0.0, 12.92], [-12.59, 0.8, 14.06], [-12.57, -3.98, 14.06], [-8.42, -1.59, 14.09], [-11.2, -1.6, 14.09], [-6.95, -2.4, 15.23], [-11.2, -3.2, 16.37], [-11.19, 1.59, 16.37], [-7.04, -0.81, 16.4], [-9.82, -0.8, 16.4], [-11.1, 0.0, 17.54], [-12.59, -4.0, 18.68], [-12.57, 0.81, 18.68], [-11.19, -1.59, 18.71], [-8.44, -1.6, 18.71], [-9.71, -2.4, 19.85], [-11.19, 1.58, 20.92], [-11.21, -3.34, 20.89], [-9.73, -0.86, 21.12], [-7.18, -0.81, 20.97], [-13.83, -0.0, 22.2], [-12.44, 0.86, 23.1], [-12.35, -3.98, 23.63], [-7.95, -1.37, 23.77], [-11.33, -1.72, 22.81], [-6.08, -1.92, 24.53], [-10.42, -2.79, 25.19], [-5.62, -0.11, 25.13], [-9.4, 0.98, 37.75], [-9.95, -0.94, 36.87], [-10.65, 0.26, 35.17], [-11.2, -1.66, 34.31], [-9.4, 0.98, 32.61], [-9.96, -0.94, 31.75], [-10.65, 0.26, 30.03], [-11.21, -1.66, 29.13], [-11.9, -0.44, 27.35], [-9.92, -0.92, 26.87], [-6.91, 2.42, 37.75], [-7.46, 0.5, 36.87], [-8.16, 1.7, 35.17], [-8.71, -0.22, 34.31], [-6.91, 2.42, 32.61], [-7.47, 0.5, 31.75], [-8.14, 1.71, 30.02], [-8.71, -0.22, 29.2], [-9.42, 0.95, 27.45], [-7.53, 0.46, 26.82], [-4.42, 3.86, 37.75], [-4.97, 1.94, 36.87], [-5.67, 3.14, 35.17], [-6.22, 1.22, 34.31], [-4.42, 3.86, 32.61], [-4.98, 1.94, 31.75], [-5.67, 3.13, 30.01], [-6.21, 1.22, 29.1], [-6.91, 2.41, 27.31], [-4.97, 1.94, 26.6], [-13.0, -4.3, 37.75], [-2.48, 3.38, 36.87], [-3.18, 4.58, 35.17], [-3.73, 2.66, 34.31], [-13.0, -4.3, 32.61], [-2.48, 3.38, 31.75], [-3.18, 4.57, 30.03], [-3.74, 2.65, 29.13], [-4.42, 3.88, 27.36], [-2.42, 3.42, 26.87], [-8.02, -1.42, 37.75], [-11.34, 1.46, 36.87], [-9.26, -2.14, 35.17], [-12.59, 0.74, 34.31], [-8.02, -1.42, 32.61], [-11.34, 1.46, 31.75], [-9.27, -2.14, 30.03], [-12.59, 0.74, 29.15], [-10.5, -2.87, 27.35], [-11.33, 1.47, 26.85], [-5.53, 0.02, 37.75], [-6.08, -1.9, 36.87], [-6.77, -0.7, 35.17], [-10.1, 2.18, 34.31], [-5.53, 0.02, 32.61], [-6.08, -1.9, 31.75], [-6.76, -0.69, 30.02], [-10.09, 2.18, 29.18], [-8.05, -1.42, 27.45], [-6.17, -1.95, 26.66], [-3.04, 1.46, 37.75], [-3.59, -0.46, 36.87], [-4.28, 0.74, 35.17], [-4.84, -1.18, 34.31], [-3.04, 1.46, 32.61], [-3.59, -0.46, 31.75], [-4.29, 0.73, 30.01], [-4.84, -1.18, 29.11], [-5.54, 0.02, 27.31], [-3.58, -0.46, 26.84], [-14.38, -1.9, 37.75], [-1.1, 0.98, 36.87], [-1.79, 2.18, 35.17], [-2.35, 0.26, 34.31], [-14.38, -1.9, 32.61], [-1.1, 0.98, 31.75], [-1.8, 2.17, 30.03], [-2.35, 0.26, 29.16], [-3.02, 1.45, 27.37], [-1.07, 1.0, 26.89], [-11.89, -0.46, 37.75], [-12.44, -2.38, 36.87], [-13.14, -1.18, 35.17], [-13.69, -3.1, 34.31], [-11.89, -0.46, 32.61], [-12.45, -2.38, 31.75], [-13.13, -1.18, 30.03], [-13.68, -3.09, 29.18], [-14.39, -1.88, 27.44], [-12.5, -2.41, 26.59], [-10.51, -2.86, 37.75], [-13.83, 0.02, 36.87], [-11.75, -3.58, 35.17], [-15.08, -0.7, 34.31], [-10.51, -2.86, 32.61], [-13.83, 0.02, 31.75], [-11.75, -3.58, 30.03], [-15.07, -0.7, 29.2], [-12.99, -4.31, 27.44], [-13.86, 0.0, 26.81]], "largest_force_eV_per_A": 0.125}, "notes_on_the_results": {"warnings": ["Alone, the slab of PtF₄ has states deep in its gap, as a face that isn't fully reconstructed does. Its bare levels, the dipole and the work may therefore be far from a real surface's, and so may the line-up where the crystals hardly bond.", "The joined cell has rearranged, moving an atom of F in PtF₄ by 1.7 Å, and another search could end elsewhere.", "Alone, the slab of PtF₄ has rearranged, moving an atom of F by 2.1 Å. Its bare levels are that slab's, and the work is measured against it."]}, "run_times": ["structure search with the learned potential PET-MAD and D3 (220 atoms): 690 s on 16 vCPUs (AMD EPYC).", "r²SCAN+rVV10 potentials and edges of a bulk crystal in our DFT code (10 atoms): 12 s on 16 vCPUs (AMD EPYC).", "HSE06 band edges of a bulk crystal in our DFT code (10 atoms): 19 s on 16 vCPUs (AMD EPYC).", "r²SCAN+rVV10 relaxation of a slab in our DFT code, 3 runs (100 to 220 atoms): 167 to 2,478 s each on 16 vCPUs (AMD EPYC).", "r²SCAN+rVV10 single point of a slab in our DFT code, 3 runs (100 to 220 atoms): 86 to 585 s each on 16 vCPUs (AMD EPYC)."]}